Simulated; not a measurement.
{"formula": "Hf2Pd9Al", "space_group": "P4/mmm", "property": "orbital make-up of the electronic states", "method": {"name": "r²SCAN, with Löwdin's projections of the states", "program": "our DFT code", "known_error": "In our tests on 61 crystals, our DFT code and VASP agreed within 0.05 eV on a centre and 1 point on a share nine times in ten, but another choice of orbitals often changes a share by 10 to 60% of itself, and typically moves a centre by 0.1 eV, or by 0.3 for an early metal's d and 0.7 for a metal's p."}, "notes": ["Our DFT code projects the states on free atoms' orbitals, made orthogonal by Löwdin's method, and our own script averages over energy, so counts and shares are approximate.", "A shell's centre is the mean energy of the middle 80% of its filled states, over all its element's atoms, and its marks are the means around their 10% and 90% points. Its count includes its share of the bonds, so a formally empty shell has one too.", "Energies are from the Fermi level, and states are counted down to −12 eV, or −17 for Hf 5d and Al 3p. A shell may have gaps between its marks, so its centre is a mean and needn't be a level. Weight in a distant band can pull a mark far out, and the centre too.", "Densities of states are of both spins, and are converged to about 5%, except beside narrow peaks and in dips. Those at the Fermi level are averaged over about 0.1 eV, so beside a steep edge they take in its tail.", "The rest of the states lies in shells that aren't named, such as most elements' outer s, or in no orbital, as between the atoms. Most metals' empty p shells aren't projected on, so their neighbours' counts and shares take in part of that weight.", "These states are calculated without spin–orbit coupling, which would split Hf 5d."], "structure": {"cell": {"a": 3.956, "c": 11.782}, "sites": [["Hf", "2g", 0, 0, 0.3269], ["Pd", "1c", 0.5, 0.5, 0], ["Pd", "2e", 0, 0.5, 0.5], ["Pd", "2h", 0.5, 0.5, 0.3309], ["Pd", "4i", 0, 0.5, 0.1618], ["Al", "1a", 0, 0, 0]], "relaxed_in": "r²SCAN", "starting_structure": "a guess, made by putting other elements into another crystal's structure, and relaxing or resizing it with learned potentials"}, "values": {"filled_shells": {"Hf 5d": {"electrons_per_atom": 2.7, "centre_eV": -3.18, "lower_mark_eV": -5.2, "upper_mark_eV": -0.7}, "Pd 4d": {"electrons_per_atom": 9.3, "centre_eV": -3.03, "lower_mark_eV": -4.9, "upper_mark_eV": -1.1}, "Al 3p": {"electrons_per_atom": 1.9, "centre_eV": -3.9, "lower_mark_eV": -5.8, "upper_mark_eV": -1.1}}, "states_at_the_fermi_level_per_eV_per_atom": 0.22, "mean_states_per_eV_per_atom_in_ranges_from_the_fermi_level": {"−1.5 to 0 eV": 0.9, "−0.3 to 0 eV": 0.5, "0 to 0.3 eV": 0.13, "0 to 1.5 eV": 0.16}, "shares_at_the_fermi_level_percent": {"Pd 4d": 40, "Hf 5d": 22, "Al 3p": 5, "the rest": 33}, "states_at_the_fermi_level_per_eV_per_atom_of_its_element": {"Hf 5d": 0.29, "Pd 4d": 0.12, "Al 3p": 0.13}}, "ground_state": {"method": "r²SCAN", "program": "our DFT code", "energy_above_hull_meV_per_atom": 1, "magnetic_order": "none"}, "notes_on_the_results": {"notes": ["Within 1.5 eV of the Fermi level the density of states, per eV and atom and averaged over about 0.1 eV, is highest (1.26) at the lower end of that range. Within 1.5 eV of the Fermi level it is lowest (0.070) at +0.45 eV."]}, "run_times": {"this_property": ["Our DFT code, r²SCAN single point with density of states (12 atoms, 243 k-points, 1,734-point k-mesh for the density of states): 15 s on 16 vCPUs (AMD EPYC)."]}}